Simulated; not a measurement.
{"material": "P2₁2₁2₁ KAs(010) on F-43m InP(110)", "family": "junctions of semiconductors and insulators", "design": {"substrate": "InP", "film": "KAs", "fit": 1}, "method": "One abrupt interface between two stoichiometric slabs in vacuum, at 0 K, with the film strained to the substrate. Indices are on the axes of each space group's standard setting. Each crystal was relaxed beforehand in r²SCAN+rVV10 in VASP. The learned potential PET-MAD ranked its faces and endings, and with D3 chose the arrangement, and but for magnetic metals and some other magnets set the film's thinning and inner displacements and each slab's far face, which DFT holds as they are. r²SCAN+rVV10 in our DFT code (PAW, 480 eV, dipole correction) relaxed up to 6 Å on each side of the interface, and the same atoms of each slab alone, for up to three pairs of endings. The values are those of the pair with the highest work of separation less the cost of its two cuts, which is the potential's less what the bare slabs gain in DFT. Band edges are those of the unstrained bulk crystals in HSE06, plus any spin–orbit shift from r²SCAN in VASP, lined up by the atoms' potentials in each slab's middle, and followed to the interface along any field there.", "check_against_measurements": {"summary": "The valence offsets were compared with published measurements on 103 pairs, whatever face was measured, and the conduction offsets on 40, many of them derived from measured gaps. They were 0.91 and 0.93 eV off (root mean square). Half of the valence offsets were within 0.38 eV, but 19 missed by over 1 eV, and the worst by 3.9 eV. Sorted afterwards, those with a face that is said to be made neutral by a partly filled plane, or with a warning of a field, did no better than predicting no change, and those with a gap of over 6 eV were about 1.2 eV off. The work and the dipole are unchecked. About a fifth of the library was added after this comparison: most of its magnets, ordered alloys and semimetals, every crystal of over 24 atoms, and those with Pr, Nd or a noble gas.", "properties": {"valence offset": {"bar": "missed, with a mean error in a change of 0.92 eV, against a bar of 0.35 and 1.76 for predicting no change", "least_change_taken_as_resolved": "0.95 eV"}, "conduction offset": {"bar": "missed, with a mean error in a change of 0.70 eV, against a bar of 0.35 and 1.42 for predicting no change", "least_change_taken_as_resolved": "0.95 eV"}}}, "known_limit": "Our DFT code often warns that a k-mesh, which is shifted off Γ, lacks the crystal's symmetry. For 107 bulk crystals with that warning, the HSE06 gaps were within 0.1 eV of VASP's. Its effect on the slabs is untested.", "warnings": ["Nothing tests how far the two crystals would react in time, or whether this interface could be grown. Other faces, endings or oxygen contents can give very different values."], "caution": "Some of these results are doubtful; see the notes after them.", "substrate": {"formula": "InP", "space_group": "F-43m", "lattice_lengths_A": [5.886, 5.886, 5.886], "face": "(110)", "cells_in_the_ending": 1, "outer_planes_before_relaxing": "InP, InP at 2.1 Å", "on_the_relaxed_bare_face": "each element's outermost atom lies at a depth of 0.0 Å for P and 0.7 Å for In", "hse06_gap_eV": 1.38, "r2scan_rvv10_gap_without_spin_orbit_coupling_eV": 1.06, "spin_orbit_coupling_included": true, "bare_ionisation_energy_eV": 5.62, "bare_electron_affinity_eV": 4.24}, "film": {"formula": "KAs", "space_group": "P2_12_12_1", "lattice_lengths_A": [6.401, 6.633, 11.551], "face": "(010)", "cells_in_the_ending": 1, "outer_planes_before_relaxing": "K, As at 1.1 Å, KAs at 1.8 Å, KAs at 2.9 Å (the cut goes through a plane of K₂As, and leaves it partly filled, with K)", "on_the_relaxed_bare_face": "each element's outermost atom lies at a depth of 0.0 Å for K and 1.1 Å for As", "note": "The lattice lengths are the unstrained crystal's, and the bare levels the strained film's.", "hse06_gap_eV": 1.35, "r2scan_rvv10_gap_without_spin_orbit_coupling_eV": 1.0, "spin_orbit_coupling_included": true, "bare_ionisation_energy_eV": 2.32, "bare_electron_affinity_eV": 0.98}, "fit": "2 cells of KAs(010) on 6 of InP(110), with [001] along [001], in 147.0 Å² and 244 atoms; the film is strained by +1.9% and −2.5% in the plane and +0.4% along its normal", "values": {"valence_offset_eV": 0.97, "conduction_offset_eV": 0.93, "work_of_separation_J_per_m2": 0.5, "shortest_distance_across_A": 2.78, "interface_dipole_eV": -2.33, "alignment": "staggered (type II), with the lower conduction edge in InP and the higher valence edge in KAs"}, "standard_errors": {}, "definitions": {"valence_offset_eV": "The film's valence edge less the substrate's.", "conduction_offset_eV": "The film's conduction edge less the substrate's.", "work_of_separation_J_per_m2": "The energy to part the interface into two relaxed slabs, with the film still strained.", "shortest_distance_across_A": "The shortest distance between an atom of the substrate and one of the film.", "interface_dipole_eV": "How far joining raises the film's levels against the substrate's, from where a common vacuum level puts them."}, "search": ["the learned potential PET-MAD, with D3's dispersion, relaxed 32 placings, and has a work of separation of 0.52 J/m² for this one", "InP ends, before relaxing and in one cell of its face, in InP, InP at 2.1 Å", "KAs ends, before relaxing and in one cell of its face, in K, As at 1.1 Å, KAs at 1.8 Å, KAs at 2.9 Å (the cut goes through a plane of K₂As, and leaves it partly filled, with K)", "KAs is chiral, and the search may have laid it in either hand"], "other_endings": [], "bonding": "shortest distance across 2.78 Å (As–In, the film's atom first); contacts within 1.17 times their covalent radii and 0.7 Å of both atoms' shortest: As–In 2.0 per nm² at 2.78–2.90 Å, K–P 6.1 per nm² at 3.03–3.61 Å, K–In 4.8 per nm² at 3.26–3.83 Å", "structure": {"cell_A": [[0.0, 11.772, 0.0], [-12.486, 0.0, 0.0], [0.0, 0.0, 60.48]], "symbols": "In P In P In P In P In P In P In P In P In P In P In P In P In P In P In P In P In P In P In P In P In P In P In P In P In P In P In P In P In P In P In P In P In P In P In P In P In P In P In P In P In P In P In P In P In P In P In P In P In P In P In P In P In P In P In P In P In P In P In P In P In P In P In P In P In P In P K As K As As K K As As K K As As K K As As K K As As K K As As K K As As K K As As K K As As K K As As K K As As K K As As K K As As K As K K As K As As K K As As K K As As K K As As K K As As K K As As K K As As K K As As K K As As K K As As K K As As K K As As K K As As K As K", "substrate_atoms": 132, "positions_from_the_learned_potential_A": [[-8.33, 11.35, 7.68], [-6.24, 4.23, 7.02], [-6.24, 2.93, 9.24], [-8.32, 1.47, 9.34], [-8.32, 11.75, 11.43], [-6.24, 4.38, 11.37], [-6.24, 2.94, 13.48], [-8.32, 1.47, 13.48], [-8.32, 0.0, 15.56], [-6.24, 4.41, 15.56], [-6.24, 2.94, 17.64], [-8.32, 1.47, 17.64], [-8.32, 0.0, 19.72], [-6.24, 4.41, 19.72], [-6.24, 2.94, 21.8], [-8.32, 1.47, 21.8], [-8.33, 11.65, 23.76], [-6.24, 4.48, 23.87], [-6.3, 3.04, 25.95], [-8.3, 1.48, 25.71], [-8.36, 11.57, 27.49], [-6.4, 4.13, 28.19], [-8.33, 5.47, 7.68], [-6.24, 10.12, 7.02], [-6.24, 8.82, 9.24], [-8.32, 7.35, 9.34], [-8.32, 5.87, 11.43], [-6.24, 10.27, 11.37], [-6.24, 8.83, 13.48], [-8.32, 7.36, 13.48], [-8.32, 5.89, 15.56], [-6.24, 10.3, 15.56], [-6.24, 8.83, 17.64], [-8.32, 7.36, 17.64], [-8.32, 5.89, 19.72], [-6.24, 10.3, 19.72], [-6.24, 8.83, 21.8], [-8.32, 7.36, 21.8], [-8.31, 5.95, 23.9], [-6.22, 10.23, 23.93], [-6.2, 8.86, 26.07], [-8.32, 7.38, 26.07], [-8.51, 5.58, 27.88], [-6.24, 10.47, 28.26], [-4.16, 11.35, 7.68], [-2.08, 4.23, 7.02], [-2.08, 2.93, 9.24], [-4.16, 1.47, 9.34], [-4.16, 11.75, 11.43], [-2.08, 4.38, 11.37], [-2.08, 2.94, 13.48], [-4.16, 1.47, 13.48], [-4.16, 0.0, 15.56], [-2.08, 4.41, 15.56], [-2.08, 2.94, 17.64], [-4.16, 1.47, 17.64], [-4.16, 0.0, 19.72], [-2.08, 4.41, 19.72], [-2.08, 2.94, 21.8], [-4.16, 1.47, 21.8], [-4.14, 11.71, 23.81], [-2.1, 4.51, 23.84], [-2.09, 2.97, 25.82], [-4.2, 1.57, 25.77], [-4.14, 11.62, 27.53], [-2.04, 3.91, 28.13], [-4.16, 5.47, 7.68], [-2.08, 10.12, 7.02], [-2.08, 8.82, 9.24], [-4.16, 7.35, 9.34], [-4.16, 5.87, 11.43], [-2.08, 10.27, 11.37], [-2.08, 8.83, 13.48], [-4.16, 7.36, 13.48], [-4.16, 5.89, 15.56], [-2.08, 10.3, 15.56], [-2.08, 8.83, 17.64], [-4.16, 7.36, 17.64], [-4.16, 5.89, 19.72], [-2.08, 10.3, 19.72], [-2.08, 8.83, 21.8], [-4.16, 7.36, 21.8], [-4.18, 5.98, 23.97], [-2.09, 10.17, 23.99], [-2.09, 8.76, 26.2], [-4.17, 7.26, 26.26], [-4.13, 5.3, 28.13], [-2.06, 10.45, 28.28], [-0.0, 11.35, 7.68], [-10.41, 4.23, 7.02], [-10.4, 2.93, 9.24], [-12.48, 1.47, 9.34], [-12.48, 11.75, 11.43], [-10.4, 4.38, 11.37], [-10.41, 2.94, 13.48], [0.0, 1.47, 13.48], [0.0, 0.0, 15.56], [-10.41, 4.41, 15.56], [-10.41, 2.94, 17.64], [0.0, 1.47, 17.64], [0.0, 0.0, 19.72], [-10.41, 4.41, 19.72], [-10.41, 2.94, 21.8], [0.0, 1.47, 21.8], [-0.02, 11.65, 23.76], [-10.4, 4.51, 23.82], [-10.37, 2.93, 25.77], [-0.0, 1.54, 25.67], [-0.0, 11.65, 27.47], [-10.31, 3.84, 28.08], [-0.0, 5.47, 7.68], [-10.41, 10.12, 7.02], [-10.4, 8.82, 9.24], [-12.48, 7.35, 9.34], [-12.48, 5.87, 11.43], [-10.4, 10.27, 11.37], [-10.41, 8.83, 13.48], [0.0, 7.36, 13.48], [0.0, 5.89, 15.56], [-10.41, 10.3, 15.56], [-10.41, 8.83, 17.64], [0.0, 7.36, 17.64], [0.0, 5.89, 19.72], [-10.41, 10.3, 19.72], [-10.41, 8.83, 21.8], [0.0, 7.36, 21.8], [-0.0, 5.96, 23.94], [-10.42, 10.2, 23.95], [-10.43, 8.82, 26.14], [-12.47, 7.23, 26.24], [-12.38, 5.25, 28.05], [-10.43, 10.44, 28.29], [-9.28, 6.2, 53.46], [-12.38, 6.52, 52.38], [-10.94, 9.43, 51.74], [-7.74, 8.23, 51.51], [-10.83, 5.57, 50.65], [-7.63, 4.48, 50.33], [-10.35, 1.98, 50.19], [-9.25, 7.29, 49.82], [-7.18, 1.4, 49.13], [-12.29, 7.86, 48.68], [-8.63, 10.3, 48.62], [-11.76, 11.46, 48.35], [-8.64, 2.3, 47.34], [-11.78, 3.48, 47.16], [-9.12, 5.87, 46.91], [-10.28, 0.57, 46.59], [-12.26, 6.45, 45.76], [-7.18, 11.76, 45.43], [-10.75, 9.36, 45.19], [-7.64, 8.17, 45.01], [-10.78, 5.53, 44.01], [-7.64, 4.33, 43.83], [-10.3, 1.95, 43.57], [-9.14, 7.25, 43.26], [-7.16, 1.36, 42.42], [-12.24, 7.83, 42.11], [-8.66, 10.22, 41.85], [-11.76, 11.41, 41.67], [-8.64, 2.29, 40.67], [-11.78, 3.48, 40.5], [-9.12, 5.87, 40.25], [-10.28, 0.57, 39.93], [-12.26, 6.45, 39.1], [-7.18, 11.76, 38.77], [-10.75, 9.36, 38.53], [-7.64, 8.17, 38.35], [-10.78, 5.53, 37.35], [-7.64, 4.33, 37.17], [-10.3, 1.95, 36.91], [-9.14, 7.25, 36.6], [-7.16, 1.36, 35.76], [-12.24, 7.83, 35.45], [-8.68, 10.25, 35.18], [-11.78, 11.43, 34.95], [-8.64, 2.2, 33.98], [-11.8, 3.33, 33.73], [-9.28, 5.71, 33.74], [-10.31, 0.54, 33.18], [-12.39, 6.44, 32.7], [-7.33, 11.62, 31.67], [-10.77, 9.34, 31.97], [-7.85, 7.91, 31.88], [-11.2, 5.6, 30.79], [-8.35, 3.76, 30.77], [-9.36, 7.18, 30.06], [-0.01, 8.32, 29.33], [-3.04, 6.2, 53.46], [-6.13, 6.52, 52.38], [-4.69, 9.43, 51.74], [-1.49, 8.23, 51.51], [-4.59, 5.57, 50.65], [-1.39, 4.48, 50.33], [-4.11, 1.98, 50.19], [-3.01, 7.29, 49.82], [-0.94, 1.4, 49.13], [-6.05, 7.86, 48.68], [-2.38, 10.3, 48.62], [-5.52, 11.46, 48.35], [-2.4, 2.3, 47.34], [-5.54, 3.48, 47.16], [-2.88, 5.87, 46.91], [-4.03, 0.57, 46.59], [-6.02, 6.45, 45.76], [-0.93, 11.76, 45.43], [-4.51, 9.36, 45.19], [-1.4, 8.17, 45.01], [-4.54, 5.53, 44.01], [-1.39, 4.33, 43.83], [-4.06, 1.95, 43.57], [-2.89, 7.25, 43.26], [-0.92, 1.36, 42.42], [-5.99, 7.83, 42.11], [-2.42, 10.22, 41.85], [-5.52, 11.41, 41.67], [-2.4, 2.29, 40.67], [-5.54, 3.48, 40.5], [-2.88, 5.87, 40.25], [-4.03, 0.57, 39.93], [-6.02, 6.45, 39.1], [-0.93, 11.76, 38.77], [-4.51, 9.36, 38.53], [-1.4, 8.17, 38.35], [-4.54, 5.53, 37.35], [-1.39, 4.33, 37.17], [-4.06, 1.95, 36.91], [-2.89, 7.25, 36.6], [-0.92, 1.36, 35.76], [-5.99, 7.83, 35.45], [-2.39, 10.22, 35.15], [-5.58, 11.39, 34.96], [-2.42, 2.17, 34.0], [-5.56, 3.26, 33.55], [-2.99, 5.8, 33.83], [-4.07, 0.48, 33.22], [-6.22, 6.2, 32.49], [-1.15, 11.66, 31.72], [-4.76, 9.29, 32.04], [-1.5, 8.3, 32.26], [-4.31, 5.66, 30.96], [-1.59, 3.95, 31.1], [-2.86, 7.49, 30.38], [-6.18, 7.57, 29.23]], "relaxed_positions_A": [[-8.33, 11.35, 7.68], [-6.24, 4.23, 7.02], [-6.24, 2.93, 9.24], [-8.32, 1.47, 9.34], [-8.32, 11.75, 11.43], [-6.24, 4.38, 11.37], [-6.24, 2.94, 13.48], [-8.32, 1.47, 13.48], [-8.32, 0.0, 15.56], [-6.24, 4.41, 15.56], [-6.24, 2.94, 17.64], [-8.32, 1.47, 17.64], [-8.32, 0.0, 19.72], [-6.24, 4.41, 19.72], [-6.24, 2.94, 21.8], [-8.32, 1.47, 21.8], [-8.33, 11.64, 23.77], [-6.23, 4.48, 23.86], [-6.3, 3.05, 25.97], [-8.29, 1.5, 25.69], [-8.35, 11.59, 27.48], [-6.4, 4.12, 28.21], [-8.33, 5.47, 7.68], [-6.24, 10.12, 7.02], [-6.24, 8.82, 9.24], [-8.32, 7.35, 9.34], [-8.32, 5.87, 11.43], [-6.24, 10.27, 11.37], [-6.24, 8.83, 13.48], [-8.32, 7.36, 13.48], [-8.32, 5.89, 15.56], [-6.24, 10.3, 15.56], [-6.24, 8.83, 17.64], [-8.32, 7.36, 17.64], [-8.32, 5.89, 19.72], [-6.24, 10.3, 19.72], [-6.24, 8.83, 21.8], [-8.32, 7.36, 21.8], [-8.3, 5.96, 23.92], [-6.21, 10.23, 23.92], [-6.19, 8.85, 26.08], [-8.31, 7.36, 26.07], [-8.52, 5.57, 27.92], [-6.23, 10.46, 28.22], [-4.16, 11.35, 7.68], [-2.08, 4.23, 7.02], [-2.08, 2.93, 9.24], [-4.16, 1.47, 9.34], [-4.16, 11.75, 11.43], [-2.08, 4.38, 11.37], [-2.08, 2.94, 13.48], [-4.16, 1.47, 13.48], [-4.16, 0.0, 15.56], [-2.08, 4.41, 15.56], [-2.08, 2.94, 17.64], [-4.16, 1.47, 17.64], [-4.16, 0.0, 19.72], [-2.08, 4.41, 19.72], [-2.08, 2.94, 21.8], [-4.16, 1.47, 21.8], [-4.13, 11.71, 23.83], [-2.09, 4.52, 23.83], [-2.08, 2.98, 25.83], [-4.2, 1.58, 25.77], [-4.12, 11.62, 27.53], [-2.02, 3.86, 28.15], [-4.16, 5.47, 7.68], [-2.08, 10.12, 7.02], [-2.08, 8.82, 9.24], [-4.16, 7.35, 9.34], [-4.16, 5.87, 11.43], [-2.08, 10.27, 11.37], [-2.08, 8.83, 13.48], [-4.16, 7.36, 13.48], [-4.16, 5.89, 15.56], [-2.08, 10.3, 15.56], [-2.08, 8.83, 17.64], [-4.16, 7.36, 17.64], [-4.16, 5.89, 19.72], [-2.08, 10.3, 19.72], [-2.08, 8.83, 21.8], [-4.16, 7.36, 21.8], [-4.18, 5.99, 23.99], [-2.1, 10.16, 23.99], [-2.09, 8.75, 26.23], [-4.17, 7.23, 26.29], [-4.11, 5.27, 28.23], [-2.04, 10.45, 28.26], [-0.0, 11.35, 7.68], [-10.41, 4.23, 7.02], [-10.4, 2.93, 9.24], [-12.48, 1.47, 9.34], [-12.48, 11.75, 11.43], [-10.4, 4.38, 11.37], [-10.41, 2.94, 13.48], [0.0, 1.47, 13.48], [0.0, 0.0, 15.56], [-10.41, 4.41, 15.56], [-10.41, 2.94, 17.64], [0.0, 1.47, 17.64], [0.0, 0.0, 19.72], [-10.41, 4.41, 19.72], [-10.41, 2.94, 21.8], [0.0, 1.47, 21.8], [-0.02, 11.64, 23.77], [-10.4, 4.51, 23.81], [-10.36, 2.94, 25.78], [0.01, 1.56, 25.64], [0.01, 11.66, 27.43], [-10.3, 3.8, 28.09], [-0.0, 5.47, 7.68], [-10.41, 10.12, 7.02], [-10.4, 8.82, 9.24], [-12.48, 7.35, 9.34], [-12.48, 5.87, 11.43], [-10.4, 10.27, 11.37], [-10.41, 8.83, 13.48], [0.0, 7.36, 13.48], [0.0, 5.89, 15.56], [-10.41, 10.3, 15.56], [-10.41, 8.83, 17.64], [0.0, 7.36, 17.64], [0.0, 5.89, 19.72], [-10.41, 10.3, 19.72], [-10.41, 8.83, 21.8], [0.0, 7.36, 21.8], [0.0, 5.97, 23.97], [-10.42, 10.19, 23.95], [-10.42, 8.8, 26.16], [-12.47, 7.22, 26.27], [-12.37, 5.23, 28.14], [-10.43, 10.43, 28.24], [-9.31, 6.19, 53.5], [-12.4, 6.5, 52.42], [-10.96, 9.41, 51.78], [-7.76, 8.21, 51.55], [-10.86, 5.55, 50.68], [-7.66, 4.46, 50.37], [-10.38, 1.96, 50.23], [-9.28, 7.28, 49.86], [-7.21, 1.38, 49.16], [-12.32, 7.84, 48.72], [-8.65, 10.28, 48.66], [-11.79, 11.44, 48.39], [-8.67, 2.28, 47.38], [-11.81, 3.46, 47.2], [-9.14, 5.85, 46.95], [-10.3, 0.55, 46.63], [-12.29, 6.43, 45.8], [-7.2, 11.74, 45.47], [-10.78, 9.35, 45.23], [-7.67, 8.15, 45.05], [-10.81, 5.51, 44.05], [-7.66, 4.31, 43.87], [-10.33, 1.93, 43.61], [-9.16, 7.23, 43.3], [-7.19, 1.34, 42.46], [-12.26, 7.82, 42.15], [-8.69, 10.2, 41.89], [-11.79, 11.39, 41.71], [-8.67, 2.28, 40.71], [-11.81, 3.46, 40.54], [-9.14, 5.85, 40.29], [-10.3, 0.55, 39.97], [-12.29, 6.43, 39.14], [-7.2, 11.74, 38.81], [-10.78, 9.35, 38.57], [-7.67, 8.15, 38.39], [-10.81, 5.51, 37.39], [-7.66, 4.31, 37.21], [-10.33, 1.93, 36.95], [-9.16, 7.23, 36.64], [-7.19, 1.34, 35.8], [-12.26, 7.82, 35.49], [-8.7, 10.24, 35.24], [-11.79, 11.43, 34.97], [-8.65, 2.22, 34.01], [-11.81, 3.36, 33.84], [-9.29, 5.71, 33.78], [-10.32, 0.56, 33.2], [-12.41, 6.45, 32.68], [-7.3, 11.68, 31.85], [-10.76, 9.33, 32.06], [-7.87, 7.92, 31.86], [-11.23, 5.58, 30.78], [-8.36, 3.74, 30.81], [-9.4, 7.18, 30.04], [0.01, 8.35, 29.36], [-3.07, 6.19, 53.5], [-6.16, 6.5, 52.42], [-4.72, 9.41, 51.78], [-1.52, 8.21, 51.55], [-4.62, 5.55, 50.68], [-1.42, 4.46, 50.37], [-4.13, 1.96, 50.23], [-3.03, 7.28, 49.86], [-0.97, 1.38, 49.16], [-6.07, 7.84, 48.72], [-2.41, 10.28, 48.66], [-5.55, 11.44, 48.39], [-2.43, 2.28, 47.38], [-5.56, 3.46, 47.2], [-2.9, 5.85, 46.95], [-4.06, 0.55, 46.63], [-6.05, 6.43, 45.8], [-0.96, 11.74, 45.47], [-4.53, 9.35, 45.23], [-1.43, 8.15, 45.05], [-4.56, 5.51, 44.05], [-1.42, 4.31, 43.87], [-4.08, 1.93, 43.61], [-2.92, 7.23, 43.3], [-0.95, 1.34, 42.46], [-6.02, 7.82, 42.15], [-2.44, 10.2, 41.89], [-5.54, 11.39, 41.71], [-2.43, 2.28, 40.71], [-5.56, 3.46, 40.54], [-2.9, 5.85, 40.29], [-4.06, 0.55, 39.97], [-6.05, 6.43, 39.14], [-0.96, 11.74, 38.81], [-4.53, 9.35, 38.57], [-1.43, 8.15, 38.39], [-4.56, 5.51, 37.39], [-1.42, 4.31, 37.21], [-4.08, 1.93, 36.95], [-2.92, 7.23, 36.64], [-0.95, 1.34, 35.8], [-6.02, 7.82, 35.49], [-2.4, 10.21, 35.17], [-5.58, 11.39, 34.97], [-2.43, 2.2, 34.04], [-5.56, 3.3, 33.67], [-2.98, 5.81, 33.85], [-4.09, 0.51, 33.22], [-6.26, 6.2, 32.46], [-1.12, 11.69, 31.87], [-4.77, 9.28, 32.14], [-1.5, 8.33, 32.25], [-4.31, 5.69, 30.97], [-1.65, 3.92, 31.15], [-2.87, 7.55, 30.37], [-6.18, 7.59, 29.23]], "largest_force_eV_per_A": 0.032}, "notes_on_the_results": {"warnings": ["KAs's bare levels, and so the dipole, are those of its partly filled plane, and may be far from a real surface's. So may the line-up, where the crystals hardly bond."]}, "run_times": ["structure search with the learned potential PET-MAD and D3 (244 atoms): 606 s on 16 vCPUs (AMD EPYC).", "r²SCAN+rVV10 potentials and edges of a bulk crystal in our DFT code, 2 runs (2 to 16 atoms): 13 to 16 s each on 16 vCPUs (Intel Xeon).", "HSE06 band edges of a bulk crystal in our DFT code, 2 runs (2 to 16 atoms): 13 to 19 s each on 16 vCPUs (AMD EPYC, Intel Xeon).", "r²SCAN+rVV10 relaxation of a slab in our DFT code, 3 runs (112 to 244 atoms): 159 to 1,371 s each on 16 vCPUs (AMD EPYC).", "r²SCAN+rVV10 single point of a slab in our DFT code, 3 runs (112 to 244 atoms): 101 to 448 s each on 16 vCPUs (AMD EPYC, Intel Xeon)."]}